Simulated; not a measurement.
{"property": "segregation of a dopant, solute or vacancy to a planar fault", "host": "Mo", "host_structure": "bcc", "fault": "top of the slip by 1/2[1 1 -1] on (1 1 2)", "guest": "V on a site of Mo", "series": ["Guests on sites of Mo at the top of the slip by 1/2[1 1 -1] on (1 1 2) in bcc Mo"], "definition": "A segregation energy is that of the cell with the guest at a site, less that with it at the reference, 11.0 Å from the fault's middle. A negative one means that the fault binds the guest. The crystal has slipped by 0.43 of the vector, where its energy is highest, so a negative one lowers the barrier to slip.", "method": "r²SCAN, with plane waves and PAW, in a fixed periodic cell of 102 sites, in which the faults lie 22 Å apart and the guest 8.9 Å from its images. The learned potential PET-MAD, which knows no charge, relaxed 15 starts, with the guest or its neighbours pushed off each site. r²SCAN relaxed every atom, from each ideal site, keeping each start's symmetry, with each atomic plane's centre held sideways. The plane waves faded out smoothly about a cutoff of 450 eV, with Gaussian smearing of 0.2 eV, and energies are taken to zero width. It was relaxed on 4×4×1 k-points, and its energy is on 7×7×2. The DFT code's search for lower electronic states ran on each final structure, on the coarser mesh, and included magnetic ones. PBEsol and RPBE repeated the main sites as single points on r²SCAN's structures, at 360 and 360 eV. The structures were scaled by 0.993 for PBEsol and 1.008 for RPBE, which brings the pure host to that functional's own volume. There is no spin–orbit coupling, and no vibration or temperature. Neighbours are listed out to 3.33 Å, or to 1.22 times the nearest one's distance if that is more.", "known_errors": "These segregation energies haven't been checked against measurements. Wider or longer cells, or denser k-meshes, moved the energies of ten substitutional solutes in nonmagnetic elemental metals by 0.005 eV (5%) on average, and at most by 0.02. Larger cells weren't tried in compounds. A search with three times the starts and no symmetry changed one of 13 cases drawn at random, none of them an interstitial, by over 0.01 eV. That was Ni in TiN, by 0.06, which can leave its site in several directions. A metal's expansion is an estimate, corrected by the finer mesh's stress and a guessed stiffness, and can differ by 0.05 Å from its relaxed structure's.", "segregation_energy_on_the_site_nearest_the_fault's_middle_eV": {"r2SCAN": 0.117, "PBEsol": 0.127, "RPBE": 0.119}, "agreement": "The methods agree on the sign. They span 0.01, or 8% of their mean size.", "lowest_site_near_the_fault": {"height_ang": -3.32, "segregation_energy_eV": {"r2SCAN": 0.07, "PBEsol": 0.074, "RPBE": 0.067}}, "sites": [{"height_ang": -0.75, "segregation_energy_eV": {"r2SCAN": 0.117, "PBEsol": 0.127, "RPBE": 0.119}, "r2SCAN": {"without_the_guest": {"neighbours_ang": "2 Mo at 2.701, 3 Mo at 2.724, 2 Mo at 2.729, 1 Mo at 2.857, 3 Mo at 3.147", "bader_charge_e": -0.03}, "neighbours_ang": "1 Mo at 2.640, 2 Mo at 2.658, 1 Mo at 2.676, 2 Mo at 2.683, 1 Mo at 2.713, 1 Mo at 2.872, 1 Mo at 3.088, 2 Mo at 3.128", "move_off_the_site_ang": 0.06, "bader_charge_e": 0.65, "segregation_on_the_coarser_mesh_eV": 0.132}}, {"height_ang": -2.03, "segregation_energy_eV": {"r2SCAN": 0.102, "PBEsol": 0.116, "RPBE": 0.102}, "r2SCAN": {"without_the_guest": {"neighbours_ang": "1 Mo at 2.715, 4 Mo at 2.727, 2 Mo at 2.730, 1 Mo at 2.857, 1 Mo at 3.139, 4 Mo at 3.150", "bader_charge_e": 0.02}, "neighbours_ang": "1 Mo at 2.684, 4 Mo at 2.706, 1 Mo at 2.709, 1 Mo at 2.723, 1 Mo at 2.847, 1 Mo at 3.111, 4 Mo at 3.130", "move_off_the_site_ang": 0.03, "bader_charge_e": 0.74, "segregation_on_the_coarser_mesh_eV": 0.11}}, {"height_ang": -3.32, "segregation_energy_eV": {"r2SCAN": 0.07, "PBEsol": 0.074, "RPBE": 0.067}, "r2SCAN": {"without_the_guest": {"neighbours_ang": "1 Mo at 2.715, 3 Mo at 2.722, 4 Mo at 2.730, 1 Mo at 3.139, 3 Mo at 3.145, 2 Mo at 3.152", "bader_charge_e": 0.01}, "neighbours_ang": "1 Mo at 2.684, 2 Mo at 2.702, 2 Mo at 2.713, 3 Mo at 2.718, 1 Mo at 3.112, 1 Mo at 3.123, 2 Mo at 3.128, 2 Mo at 3.143", "move_off_the_site_ang": 0.02, "bader_charge_e": 0.74, "segregation_on_the_coarser_mesh_eV": 0.076}}, {"height_ang": -9.74, "segregation_energy_eV": {"r2SCAN": -0.008}, "r2SCAN": {"without_the_guest": {"neighbours_ang": "7 Mo at 2.728, 1 Mo at 2.732, 5 Mo at 3.150, 1 Mo at 3.154", "bader_charge_e": 0.0}, "neighbours_ang": "1 Mo at 2.706, 7 Mo at 2.714, 1 Mo at 3.132, 5 Mo at 3.137", "move_off_the_site_ang": 0.0, "bader_charge_e": 0.74, "segregation_on_the_coarser_mesh_eV": -0.013}}, {"height_ang": -11.03, "role": "the reference", "stands_at_eV": 0.0, "r2SCAN": {"without_the_guest": {"neighbours_ang": "8 Mo at 2.729, 6 Mo at 3.150", "bader_charge_e": 0.0}, "neighbours_ang": "2 Mo at 2.708, 6 Mo at 2.714, 6 Mo at 3.136", "move_off_the_site_ang": 0.0, "bader_charge_e": 0.74}}], "relaxation_volume_at_the_reference_from_the_cell's_pressure_r2SCAN_ang3": -2.4, "clean_fault_r2SCAN": {"energy_mJ_per_m2": 1591, "expansion_along_the_normal_ang": 0.18, "volume_for_each_site_ang3": 15.77}, "perfect_crystal_r2SCAN": {"space_group": "Im-3m (229)", "unstrained_cell_to_which_the_indices_refer": {"a_ang": 3.151, "b_ang": 3.151, "c_ang": 3.151, "alpha": 90.0, "beta": 90.0, "gamma": 90.0}, "bulk_modulus_at_fixed_shape_and_sites_GPa": 272}, "structures_r2SCAN": {"about": "The atoms are those nearest the guest, in Å from it, with z along the fault's normal.", "cell_ang": [[0.0, -8.912, 0.0], [8.186, 4.456, 0.0], [0.646, -2.228, 22.051]], "at_a_height_of_-0.75_ang": ["V 0.000 0.000 0.000", "Mo -2.639 -0.001 0.056", "Mo -0.235 2.168 1.519", "Mo -0.236 -2.170 1.517", "Mo 0.928 0.000 -2.510", "Mo -0.878 2.218 -1.225", "Mo -0.878 -2.219 -1.226", "Mo 2.712 0.002 0.054", "Mo 0.673 -0.001 2.792", "Mo -1.790 0.000 -2.516", "Mo 1.837 -2.221 -1.217", "Mo 1.838 2.221 -1.217", "Mo -2.072 0.000 2.841", "Mo 2.496 -2.238 1.552", "Mo 2.497 2.240 1.552", "Mo -2.972 2.220 1.549", "Mo -2.977 -2.222 1.551", "Mo 0.026 2.231 -3.785", "Mo 0.026 -2.231 -3.785", "Mo -3.609 -2.232 -1.225", "Mo -3.611 2.232 -1.225", "Mo 3.400 0.000 2.828", "Mo 3.657 0.000 -2.513", "Mo 0.043 4.454 0.065", "Mo -1.146 2.225 4.111", "Mo -1.146 -2.225 4.110", "Mo 1.579 2.224 4.113", "Mo 1.578 -2.225 4.114"], "at_the_reference": ["V 0.000 0.000 0.000", "Mo 0.903 0.000 -2.553", "Mo -0.903 0.000 2.553", "Mo 0.905 -2.217 1.276", "Mo -0.905 2.217 -1.276", "Mo 0.905 2.217 1.275", "Mo -0.905 -2.217 -1.275", "Mo 2.715 0.000 0.000", "Mo -2.715 0.000 0.000", "Mo 1.812 0.000 2.557", "Mo -1.812 0.000 -2.557", "Mo 1.813 -2.219 -1.277", "Mo -1.813 2.219 1.277", "Mo 1.813 2.219 -1.277", "Mo -1.813 -2.219 1.277", "Mo 0.000 -2.228 -3.852", "Mo 0.000 2.228 3.852", "Mo 0.000 2.228 -3.852", "Mo 0.000 -2.228 3.852", "Mo -3.637 0.000 2.566", "Mo 3.637 0.000 -2.566", "Mo 3.637 -2.228 1.282", "Mo -3.637 2.228 -1.282", "Mo 3.637 2.228 1.282", "Mo -3.637 -2.228 -1.282", "Mo 0.000 -4.456 0.000"]}, "run_times": ["r²SCAN relaxation of the perfect crystal, in the DFT code (1 atoms): 13 s on 8 vCPUs (AMD EPYC).", "r²SCAN single points of the perfect crystal, in the DFT code, in which at least one calculation stopped for want of memory (17 atoms): 650 s on 8 vCPUs (AMD EPYC).", "r²SCAN relaxations and single points along a slip, in the DFT code, 2 runs (17 atoms): 301 to 2,166 s each on 16 vCPUs (AMD EPYC).", "a search of a guest's sites and forms on the learned potential PET-MAD (102 atoms): 48 s on 16 vCPUs (AMD EPYC).", "r²SCAN runs of the wide cell without a guest, in the DFT code, 2 runs (102 atoms): 323 to 820 s each on 16 vCPUs (AMD EPYC, Intel Xeon).", "r²SCAN relaxation and single point of a guest at one site, in the DFT code (102 atoms): 1,561 s on 32 vCPUs (Intel Xeon).", "r²SCAN relaxation and single point of a guest at one site, in the DFT code, 5 runs (102 atoms): 1,667 to 4,005 s each on 16 vCPUs (AMD EPYC, AMD EPYC 9755, Intel Xeon 6975P-C, Intel Xeon Platinum 8488C).", "PBEsol search for the perfect crystal's volume, in the DFT code (1 atoms): 5 s on 8 vCPUs (AMD EPYC).", "PBEsol single points on r²SCAN's structures, in the DFT code, 4 runs (102 atoms): 526 to 927 s each on 16 vCPUs (AMD EPYC, Intel Xeon, Intel Xeon 6975P-C).", "RPBE search for the perfect crystal's volume, in the DFT code (1 atoms): 6 s on 8 vCPUs (AMD EPYC).", "RPBE single points on r²SCAN's structures, in the DFT code, 4 runs (102 atoms): 355 to 1,685 s each on 16 vCPUs (AMD EPYC, AMD EPYC 9R45, Intel Xeon)."]}